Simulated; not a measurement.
{"series": "Ordered monolayers: R = pentafluorophenyl; R–PO(OH)₂ → RPO₃H* + H*", "what_changes": "the face", "about": "These values are gathered from the members' own records, and the series may have further members that aren't given here. A pair of members is compared in the methods that have both. The methods disagree on it if two put it in opposite orders, each by more than any stated margin, and it's otherwise too close to tell if one is within that margin. Signs are counted likewise. A percentage is null where the mean size is within the margin. Agreement between methods doesn't show that they're right.", "quantities": [{"quantity": "the energy of the equation, per molecule, in eV", "methods_and_checks": ["Plane-wave PAW DFT in VASP 6.6.1, at 0 K with no vibrations. rev-vdW-DF2 relaxed the structures, and r²SCAN+rVV10, optB88-vdW and BEEF-vdW are single points on those. Each member's value is that of its density nearest to close packing, of up to three, leaving out any so crowded that a sparser layer is over 0.1 eV lower per molecule and lower even per area, and if possible any with an unbound molecule. Its note gives that density, which also moves its values. These calculations missed our marks against measured monolayers, as their changes of work function are off by 69 to 87%, mostly too negative, and their energies are unchecked. A second, harder search of 55 random layers found a packing over 0.1 eV lower for 3 of them, by up to 0.3 eV (16%). It moved their changes of work function, which depend strongly on the packing, by about 0.14 eV (12%) on average, and by up to 1.6 eV."], "members": [{"member": "bare AlN(10-10)", "note": "At 3.24 molecules per nm². Protons moved as it relaxed. In each cell the molecules have given 4 to the face, where by the equation they give 2. The values are of the relaxed structure.", "rev-vdW-DF2": -6.96, "r²SCAN+rVV10": -7.44, "optB88-vdW": -7.35, "BEEF-vdW": -6.7}, {"member": "bare Cu₂O(111)", "note": "At 3.23 molecules per nm². One of the face's Cu has moved by 1.1 Å under the layer, and the values include that change of the face.", "rev-vdW-DF2": -2.68, "r²SCAN+rVV10": -2.95, "optB88-vdW": -3.0, "BEEF-vdW": -2.42}, {"member": "bare GaN(10-10)", "note": "At 4.06 molecules per nm². Protons moved as it relaxed. In each cell the molecules have given 3 to the face, where by the equation they give 2. The values are of the relaxed structure.", "rev-vdW-DF2": -4.56, "r²SCAN+rVV10": -5.03, "optB88-vdW": -4.94, "BEEF-vdW": -4.07}, {"member": "bare monoclinic HfO₂(-111)", "note": "At 3.44 molecules per nm².", "rev-vdW-DF2": -3.48, "r²SCAN+rVV10": -3.87, "optB88-vdW": -3.8, "BEEF-vdW": -2.92}, {"member": "bare monoclinic HfO₂(001)", "note": "At 3.79 molecules per nm². Protons moved as it relaxed. In each cell the molecules have given 4 to the face, where by the equation they give 2. The values are of the relaxed structure. One of the face's O has moved by 1.2 Å under the layer, and the values include that change of the face.", "rev-vdW-DF2": -3.53, "r²SCAN+rVV10": -4.09, "optB88-vdW": -3.86, "BEEF-vdW": -2.52}, {"member": "bare monoclinic WO₃(001)", "note": "At 3.69 molecules per nm². Protons moved as it relaxed. In each cell the molecules have given none to the face, where by the equation they give 2. The values are of the relaxed structure.", "rev-vdW-DF2": -2.18, "r²SCAN+rVV10": -2.42, "optB88-vdW": -2.54, "BEEF-vdW": -1.54}, {"member": "bare monoclinic ZrO₂(-111)", "note": "At 3.38 molecules per nm². Protons moved as it relaxed. In each cell the molecules have given 4 to the face, where by the equation they give 3. The values are of the relaxed structure.", "rev-vdW-DF2": -3.37, "r²SCAN+rVV10": -3.76, "optB88-vdW": -3.71, "BEEF-vdW": -2.81}, {"member": "bare rutile SnO₂(110)", "note": "At 3.11 molecules per nm². Protons moved as it relaxed. In each cell the molecules have given 3 to the face, where by the equation they give 2. The values are of the relaxed structure.", "rev-vdW-DF2": -3.49, "r²SCAN+rVV10": -4.01, "optB88-vdW": -3.81, "BEEF-vdW": -2.98}, {"member": "bare wurtzite ZnO(10-10)", "note": "At 3.98 molecules per nm². Protons moved as it relaxed. In each cell the molecules have given 3 to the face, where by the equation they give 2. The values are of the relaxed structure.", "rev-vdW-DF2": -3.2, "r²SCAN+rVV10": -3.62, "optB88-vdW": -3.59, "BEEF-vdW": -2.73}, {"member": "bare α-Al₂O₃(0001)", "note": "At 3.41 molecules per nm². Protons moved as it relaxed. In each cell the molecules have given 3 to the face, where by the equation they give 2. The values are of the relaxed structure. One of the face's Al has moved by 1.9 Å under the layer, and the values include that change of the face.", "rev-vdW-DF2": -4.04, "r²SCAN+rVV10": -4.31, "optB88-vdW": -4.38, "BEEF-vdW": -3.75}], "agreement": {"margin": 0.1, "all methods": {"on_each_member's_sign": {"agree": 10, "disagree": 0}, "on_each_pair's_order": {"agree": 36, "disagree": 3, "too_close_to_tell": 6}}, "r²SCAN+rVV10 against rev-vdW-DF2": {"on_each_member's_sign": {"agree": 10, "disagree": 0}, "on_each_pair's_order": {"agree": 42, "disagree": 0, "too_close_to_tell": 3}, "mean_difference": -0.401, "mean_absolute_difference_as_percent_of_the_mean_size": 10.7, "mean_absolute_difference_in_changes_between_members_as_percent_of_their_mean_size": 9.8}, "optB88-vdW against rev-vdW-DF2": {"on_each_member's_sign": {"agree": 10, "disagree": 0}, "on_each_pair's_order": {"agree": 40, "disagree": 0, "too_close_to_tell": 5}, "mean_difference": -0.349, "mean_absolute_difference_as_percent_of_the_mean_size": 9.3, "mean_absolute_difference_in_changes_between_members_as_percent_of_their_mean_size": 2.5}, "BEEF-vdW against rev-vdW-DF2": {"on_each_member's_sign": {"agree": 10, "disagree": 0}, "on_each_pair's_order": {"agree": 38, "disagree": 2, "too_close_to_tell": 5}, "mean_difference": 0.505, "mean_absolute_difference_as_percent_of_the_mean_size": 13.5, "mean_absolute_difference_in_changes_between_members_as_percent_of_their_mean_size": 18.2}}}, {"quantity": "the change of work function, in eV", "methods_and_checks": ["Plane-wave PAW DFT in VASP 6.6.1, at 0 K with no vibrations. rev-vdW-DF2 relaxed the structures, and r²SCAN+rVV10, optB88-vdW and BEEF-vdW are single points on those. Each member's value is that of its density nearest to close packing, of up to three, leaving out any so crowded that a sparser layer is over 0.1 eV lower per molecule and lower even per area, and if possible any with an unbound molecule. Its note gives that density, which also moves its values. These calculations missed our marks against measured monolayers, as their changes of work function are off by 69 to 87%, mostly too negative, and their energies are unchecked. A second, harder search of 55 random layers found a packing over 0.1 eV lower for 3 of them, by up to 0.3 eV (16%). It moved their changes of work function, which depend strongly on the packing, by about 0.14 eV (12%) on average, and by up to 1.6 eV."], "members": [{"member": "bare AlN(10-10)", "note": "At 3.24 molecules per nm². Protons moved as it relaxed. In each cell the molecules have given 4 to the face, where by the equation they give 2. The values are of the relaxed structure.", "rev-vdW-DF2": 2.29, "r²SCAN+rVV10": 2.4, "optB88-vdW": 2.32, "BEEF-vdW": 2.52}, {"member": "bare Cu₂O(111)", "note": "At 3.23 molecules per nm². One of the face's Cu has moved by 1.1 Å under the layer, and the values include that change of the face.", "rev-vdW-DF2": 0.56, "r²SCAN+rVV10": 0.56, "optB88-vdW": 0.58, "BEEF-vdW": 0.73}, {"member": "bare GaN(10-10)", "note": "At 4.06 molecules per nm². Protons moved as it relaxed. In each cell the molecules have given 3 to the face, where by the equation they give 2. The values are of the relaxed structure.", "rev-vdW-DF2": 1.69, "r²SCAN+rVV10": 1.77, "optB88-vdW": 1.73, "BEEF-vdW": 1.9}, {"member": "bare monoclinic HfO₂(-111)", "note": "At 3.44 molecules per nm².", "rev-vdW-DF2": -0.02, "r²SCAN+rVV10": -0.01, "optB88-vdW": 0.0, "BEEF-vdW": 0.1}, {"member": "bare monoclinic HfO₂(001)", "note": "At 3.79 molecules per nm². Protons moved as it relaxed. In each cell the molecules have given 4 to the face, where by the equation they give 2. The values are of the relaxed structure. One of the face's O has moved by 1.2 Å under the layer, and the values include that change of the face.", "rev-vdW-DF2": -0.86, "r²SCAN+rVV10": -0.88, "optB88-vdW": -0.84, "BEEF-vdW": -0.73}, {"member": "bare monoclinic WO₃(001)", "note": "At 3.69 molecules per nm². Protons moved as it relaxed. In each cell the molecules have given none to the face, where by the equation they give 2. The values are of the relaxed structure.", "rev-vdW-DF2": -0.56, "r²SCAN+rVV10": -0.58, "optB88-vdW": -0.55, "BEEF-vdW": -0.52}, {"member": "bare monoclinic ZrO₂(-111)", "note": "At 3.38 molecules per nm². Protons moved as it relaxed. In each cell the molecules have given 4 to the face, where by the equation they give 3. The values are of the relaxed structure.", "rev-vdW-DF2": 0.35, "r²SCAN+rVV10": 0.39, "optB88-vdW": 0.37, "BEEF-vdW": 0.49}, {"member": "bare rutile SnO₂(110)", "note": "At 3.11 molecules per nm². Protons moved as it relaxed. In each cell the molecules have given 3 to the face, where by the equation they give 2. The values are of the relaxed structure.", "rev-vdW-DF2": -0.09, "r²SCAN+rVV10": -0.13, "optB88-vdW": -0.07, "BEEF-vdW": 0.02}, {"member": "bare wurtzite ZnO(10-10)", "note": "At 3.98 molecules per nm². Protons moved as it relaxed. In each cell the molecules have given 3 to the face, where by the equation they give 2. The values are of the relaxed structure.", "rev-vdW-DF2": 1.11, "r²SCAN+rVV10": 1.18, "optB88-vdW": 1.13, "BEEF-vdW": 1.3}, {"member": "bare α-Al₂O₃(0001)", "note": "At 3.41 molecules per nm². Protons moved as it relaxed. In each cell the molecules have given 3 to the face, where by the equation they give 2. The values are of the relaxed structure. One of the face's Al has moved by 1.9 Å under the layer, and the values include that change of the face.", "rev-vdW-DF2": 1.3, "r²SCAN+rVV10": 1.37, "optB88-vdW": 1.32, "BEEF-vdW": 1.43}], "agreement": {"margin": 0.3, "all methods": {"on_each_member's_sign": {"agree": 8, "disagree": 0, "too_close_to_tell": 2}, "on_each_pair's_order": {"agree": 41, "disagree": 0, "too_close_to_tell": 4}}, "r²SCAN+rVV10 against rev-vdW-DF2": {"on_each_member's_sign": {"agree": 8, "disagree": 0, "too_close_to_tell": 2}, "on_each_pair's_order": {"agree": 41, "disagree": 0, "too_close_to_tell": 4}, "mean_difference": 0.03, "mean_absolute_difference_as_percent_of_the_mean_size": 5.2, "mean_absolute_difference_in_changes_between_members_as_percent_of_their_mean_size": 5.0}, "optB88-vdW against rev-vdW-DF2": {"on_each_member's_sign": {"agree": 8, "disagree": 0, "too_close_to_tell": 2}, "on_each_pair's_order": {"agree": 41, "disagree": 0, "too_close_to_tell": 4}, "mean_difference": 0.022, "mean_absolute_difference_as_percent_of_the_mean_size": 2.5, "mean_absolute_difference_in_changes_between_members_as_percent_of_their_mean_size": 0.6}, "BEEF-vdW against rev-vdW-DF2": {"on_each_member's_sign": {"agree": 8, "disagree": 0, "too_close_to_tell": 2}, "on_each_pair's_order": {"agree": 41, "disagree": 0, "too_close_to_tell": 4}, "mean_difference": 0.147, "mean_absolute_difference_as_percent_of_the_mean_size": 16.6, "mean_absolute_difference_in_changes_between_members_as_percent_of_their_mean_size": 5.3}}}]}